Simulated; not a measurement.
{"material": "Fm-3m PbSe(110) on Fm-3m SrO(100)", "family": "junctions of semiconductors and insulators", "design": {"substrate": "SrO", "film": "PbSe", "fit": 1}, "method": "One abrupt interface between two stoichiometric slabs in vacuum, at 0 K, with the film strained to the substrate. Indices are on the axes of each space group's standard setting. Each crystal was relaxed beforehand in r²SCAN+rVV10 in VASP. The learned potential PET-MAD ranked its faces and endings, and with D3 chose the arrangement, and but for magnetic metals and some other magnets set the film's thinning and inner displacements and each slab's far face, which DFT holds as they are. r²SCAN+rVV10 in our DFT code (PAW, 480 eV, dipole correction) relaxed up to 6 Å on each side of the interface, and the same atoms of each slab alone, for up to three pairs of endings. The values are those of the pair with the highest work of separation less the cost of its two cuts, which is the potential's less what the bare slabs gain in DFT. Band edges are those of the unstrained bulk crystals in HSE06, plus any spin–orbit shift, lined up by the atoms' potentials in each slab's middle, and followed to the interface along any field there. The spin–orbit shifts of PbSe are HSE06's own, on that build. They're how far the whole zone's edges move, against the mean potential, when the coupling is turned on. The spin–orbit shifts of SrO are from r²SCAN in VASP.", "check_against_measurements": {"summary": "The valence offsets were compared with published measurements on 103 pairs, whatever face was measured, and the conduction offsets on 40, many of them derived from measured gaps. They were 0.91 and 0.93 eV off (root mean square). Half of the valence offsets were within 0.38 eV, but 19 missed by over 1 eV, and the worst by 3.9 eV. Sorted afterwards, those with a face that is said to be made neutral by a partly filled plane, or with a warning of a field, did no better than predicting no change, and those with a gap of over 6 eV were about 1.2 eV off. The work and the dipole are unchecked. About a fifth of the library was added after this comparison: most of its magnets, ordered alloys and semimetals, every crystal of over 24 atoms, and those with Pr, Nd or a noble gas.", "properties": {"valence offset": {"bar": "missed, with a mean error in a change of 0.92 eV, against a bar of 0.35 and 1.76 for predicting no change", "least_change_taken_as_resolved": "0.95 eV"}, "conduction offset": {"bar": "missed, with a mean error in a change of 0.70 eV, against a bar of 0.35 and 1.42 for predicting no change", "least_change_taken_as_resolved": "0.95 eV"}}}, "known_limit": "Our DFT code often warns that a k-mesh, which is shifted off Γ, lacks the crystal's symmetry. For 107 bulk crystals with that warning, the HSE06 gaps were within 0.1 eV of VASP's. Its effect on the slabs is untested.", "warnings": ["Nothing tests how far the two crystals would react in time, or whether this interface could be grown. Other faces, endings or oxygen contents can give very different values."], "caution": "Some of these results are doubtful; see the notes after them.", "substrate": {"formula": "SrO", "space_group": "Fm-3m", "lattice_lengths_A": [5.149, 5.149, 5.149], "face": "(100)", "cells_in_the_ending": 1, "outer_planes_before_relaxing": "SrO, SrO at 2.6 Å", "on_the_relaxed_bare_face": "each element's outermost atom lies at a depth of 0.0 Å for Sr and 0.1 Å for O", "hse06_gap_eV": 4.77, "r2scan_rvv10_gap_without_spin_orbit_coupling_eV": 3.75, "spin_orbit_coupling_included": true, "bare_ionisation_energy_eV": 4.81, "bare_electron_affinity_eV": 0.04}, "film": {"formula": "PbSe", "space_group": "Fm-3m", "lattice_lengths_A": [6.145, 6.145, 6.145], "face": "(110)", "cells_in_the_ending": 1, "outer_planes_before_relaxing": "PbSe, PbSe at 2.2 Å", "on_the_relaxed_bare_face": "each element's outermost atom lies at a depth of 0.0 Å for Se and 0.1 Å for Pb", "note": "The lattice lengths are the unstrained crystal's, and the bare levels the strained film's.", "hse06_gap_eV": 0.15, "r2scan_rvv10_gap_without_spin_orbit_coupling_eV": 0.57, "spin_orbit_coupling_included": true, "bare_ionisation_energy_eV": 4.63, "bare_electron_affinity_eV": 4.48}, "fit": "3 cells of PbSe(110) on 6 of SrO(100), with [1-1-2] along [011], in 79.5 Å² and 150 atoms; the film is strained by +2.6% and −3.2% in the plane and −0.1% along its normal", "values": {"valence_offset_eV": 1.54, "conduction_offset_eV": -3.08, "work_of_separation_J_per_m2": 0.56, "shortest_distance_across_A": 2.34, "interface_dipole_eV": 1.36, "alignment": "straddling (type I), with the lower conduction edge in PbSe and the higher valence edge in PbSe"}, "standard_errors": {}, "definitions": {"valence_offset_eV": "The film's valence edge less the substrate's.", "conduction_offset_eV": "The film's conduction edge less the substrate's.", "work_of_separation_J_per_m2": "The energy to part the interface into two relaxed slabs, with the film still strained.", "shortest_distance_across_A": "The shortest distance between an atom of the substrate and one of the film.", "interface_dipole_eV": "How far joining raises the film's levels against the substrate's, from where a common vacuum level puts them."}, "search": ["the learned potential PET-MAD, with D3's dispersion, relaxed 32 placings, and has a work of separation of 0.56 J/m² for this one", "SrO ends, before relaxing and in one cell of its face, in SrO, SrO at 2.6 Å", "PbSe ends, before relaxing and in one cell of its face, in PbSe, PbSe at 2.2 Å"], "other_endings": [], "bonding": "shortest distance across 2.34 Å (Pb–O, the film's atom first); contacts within 1.17 times their covalent radii and 0.7 Å of both atoms' shortest: Pb–O 1.3 per nm² at 2.34 Å, Se–Sr 5.0 per nm² at 3.10–3.48 Å, Pb–Sr 5.0 per nm² at 3.66–3.70 Å", "structure": {"cell_A": [[7.282, 0.0, 0.0], [0.0, 10.922, 0.0], [0.0, 0.0, 53.76]], "symbols": "Sr O Sr O Sr O Sr O Sr O Sr O Sr O Sr O Sr O Sr O Sr O Sr O Sr O Sr O Sr O Sr O Sr O Sr O Sr O Sr O Sr O Sr O Sr O Sr O Sr O Sr O Sr O Sr O Sr O Sr O Sr O Sr O Sr O Sr O Sr O Sr O Sr O Sr O Sr O Sr O Sr O Sr O Pb Se Pb Se Pb Se Pb Se Pb Se Pb Se Pb Se Pb Se Pb Se Pb Se Pb Se Pb Se Pb Se Pb Se Pb Se Pb Se Pb Se Pb Se Pb Se Pb Se Pb Se Pb Se Pb Se Pb Se Pb Se Pb Se Pb Se Pb Se Pb Se Pb Se Pb Se Pb Se Pb Se", "substrate_atoms": 84, "positions_from_the_learned_potential_A": [[7.28, 0.0, 6.89], [1.82, 1.82, 6.96], [1.82, 1.82, 9.44], [7.28, 0.0, 9.44], [0.0, 0.0, 12.02], [1.82, 1.82, 12.02], [1.82, 1.82, 14.59], [0.0, 0.0, 14.59], [0.0, 0.0, 17.17], [1.82, 1.82, 17.17], [1.82, 1.79, 19.76], [0.01, 0.01, 19.74], [7.24, 0.02, 22.37], [1.86, 1.79, 22.23], [7.28, 3.64, 6.89], [1.82, 5.46, 6.96], [1.82, 5.46, 9.44], [7.28, 3.64, 9.44], [-0.0, 3.64, 12.02], [1.82, 5.46, 12.02], [1.82, 5.46, 14.59], [-0.0, 3.64, 14.59], [-0.0, 3.64, 17.17], [1.82, 5.46, 17.17], [1.82, 5.46, 19.73], [7.26, 3.66, 19.75], [0.05, 3.59, 22.35], [1.82, 5.47, 22.12], [7.28, 7.28, 6.89], [1.82, 9.1, 6.96], [1.82, 9.1, 9.44], [7.28, 7.28, 9.44], [-0.0, 7.28, 12.02], [1.82, 9.1, 12.02], [1.82, 9.1, 14.59], [-0.0, 7.28, 14.59], [-0.0, 7.28, 17.17], [1.82, 9.1, 17.17], [1.83, 9.12, 19.76], [7.26, 7.26, 19.76], [0.05, 7.31, 22.27], [1.79, 9.13, 22.25], [3.64, 0.0, 6.89], [5.46, 1.82, 6.96], [5.46, 1.82, 9.44], [3.64, 0.0, 9.44], [3.64, -0.0, 12.02], [5.46, 1.82, 12.02], [5.46, 1.82, 14.59], [3.64, -0.0, 14.59], [3.64, -0.0, 17.17], [5.46, 1.82, 17.17], [5.46, 1.82, 19.74], [3.63, 10.92, 19.74], [3.71, 10.9, 22.38], [5.44, 1.87, 22.16], [3.64, 3.64, 6.89], [5.46, 5.46, 6.96], [5.46, 5.46, 9.44], [3.64, 3.64, 9.44], [3.64, 3.64, 12.02], [5.46, 5.46, 12.02], [5.46, 5.46, 14.59], [3.64, 3.64, 14.59], [3.64, 3.64, 17.17], [5.46, 5.46, 17.17], [5.46, 5.46, 19.73], [3.66, 3.67, 19.76], [3.58, 3.62, 22.28], [5.47, 5.46, 22.7], [3.64, 7.28, 6.89], [5.46, 9.1, 6.96], [5.46, 9.1, 9.44], [3.64, 7.28, 9.44], [3.64, 7.28, 12.02], [5.46, 9.1, 12.02], [5.46, 9.1, 14.59], [3.64, 7.28, 14.59], [3.64, 7.28, 17.17], [5.46, 9.1, 17.17], [5.46, 9.11, 19.74], [3.66, 7.26, 19.74], [3.6, 7.33, 22.35], [5.49, 9.05, 22.15], [0.58, 9.22, 46.84], [3.16, 7.19, 46.87], [4.32, 9.07, 44.93], [1.93, 0.0, 44.91], [0.68, 9.11, 42.54], [3.13, 7.24, 42.54], [4.33, 9.08, 40.46], [1.91, 10.9, 40.46], [0.69, 9.08, 38.29], [3.12, 7.26, 38.29], [4.33, 9.08, 36.12], [1.91, 10.9, 36.12], [0.69, 9.08, 33.95], [3.12, 7.26, 33.95], [4.33, 9.08, 31.78], [1.91, 10.9, 31.78], [0.69, 9.05, 29.69], [3.13, 7.25, 29.68], [4.43, 9.1, 27.33], [1.91, 10.9, 27.3], [0.79, 9.03, 25.44], [3.15, 7.24, 25.43], [3.01, 1.93, 46.84], [5.58, 10.83, 46.87], [6.74, 1.79, 44.93], [4.35, 3.64, 44.91], [3.1, 1.82, 42.54], [5.55, 10.88, 42.54], [6.76, 1.8, 40.46], [4.33, 3.62, 40.46], [3.12, 1.8, 38.29], [5.55, 10.9, 38.29], [6.76, 1.8, 36.12], [4.33, 3.62, 36.12], [3.12, 1.8, 33.95], [5.55, 10.9, 33.95], [6.76, 1.8, 31.78], [4.33, 3.62, 31.78], [3.13, 1.83, 29.7], [5.55, 10.89, 29.68], [6.68, 1.77, 27.32], [4.28, 3.55, 27.36], [3.0, 1.86, 25.44], [5.58, 10.87, 25.31], [5.44, 5.57, 46.84], [0.73, 3.55, 46.87], [1.89, 5.43, 44.93], [6.78, 7.28, 44.91], [5.53, 5.47, 42.54], [0.7, 3.59, 42.54], [1.91, 5.44, 40.46], [6.76, 7.26, 40.46], [5.55, 5.44, 38.29], [0.69, 3.62, 38.29], [1.91, 5.44, 36.12], [6.76, 7.26, 36.12], [5.55, 5.44, 33.95], [0.69, 3.62, 33.95], [1.91, 5.44, 31.78], [6.76, 7.26, 31.78], [5.55, 5.45, 29.67], [0.68, 3.62, 29.68], [1.9, 5.43, 27.42], [6.83, 7.31, 27.37], [5.51, 5.47, 25.06], [0.7, 3.61, 25.41]], "relaxed_positions_A": [[7.28, 0.0, 6.89], [1.82, 1.82, 6.96], [1.82, 1.82, 9.44], [7.28, 0.0, 9.44], [0.0, 0.0, 12.02], [1.82, 1.82, 12.02], [1.82, 1.82, 14.59], [0.0, 0.0, 14.59], [0.0, 0.0, 17.17], [1.82, 1.82, 17.17], [1.82, 1.8, 19.75], [0.01, 0.01, 19.75], [7.23, 0.02, 22.35], [1.86, 1.79, 22.24], [7.28, 3.64, 6.89], [1.82, 5.46, 6.96], [1.82, 5.46, 9.44], [7.28, 3.64, 9.44], [0.0, 3.64, 12.02], [1.82, 5.46, 12.02], [1.82, 5.46, 14.59], [0.0, 3.64, 14.59], [0.0, 3.64, 17.17], [1.82, 5.46, 17.17], [1.82, 5.46, 19.72], [7.26, 3.66, 19.75], [0.05, 3.58, 22.36], [1.82, 5.46, 22.11], [7.28, 7.28, 6.89], [1.82, 9.1, 6.96], [1.82, 9.1, 9.44], [7.28, 7.28, 9.44], [0.0, 7.28, 12.02], [1.82, 9.1, 12.02], [1.82, 9.1, 14.59], [0.0, 7.28, 14.59], [0.0, 7.28, 17.17], [1.82, 9.1, 17.17], [1.82, 9.12, 19.75], [7.26, 7.26, 19.77], [0.05, 7.3, 22.27], [1.78, 9.13, 22.26], [3.64, 0.0, 6.89], [5.46, 1.82, 6.96], [5.46, 1.82, 9.44], [3.64, 0.0, 9.44], [3.64, 0.0, 12.02], [5.46, 1.82, 12.02], [5.46, 1.82, 14.59], [3.64, 0.0, 14.59], [3.64, 0.0, 17.17], [5.46, 1.82, 17.17], [5.46, 1.82, 19.73], [3.63, 10.91, 19.75], [3.71, 10.9, 22.36], [5.43, 1.88, 22.14], [3.64, 3.64, 6.89], [5.46, 5.46, 6.96], [5.46, 5.46, 9.44], [3.64, 3.64, 9.44], [3.64, 3.64, 12.02], [5.46, 5.46, 12.02], [5.46, 5.46, 14.59], [3.64, 3.64, 14.59], [3.64, 3.64, 17.17], [5.46, 5.46, 17.17], [5.46, 5.46, 19.71], [3.66, 3.67, 19.77], [3.58, 3.62, 22.28], [5.46, 5.46, 22.74], [3.64, 7.28, 6.89], [5.46, 9.1, 6.96], [5.46, 9.1, 9.44], [3.64, 7.28, 9.44], [3.64, 7.28, 12.02], [5.46, 9.1, 12.02], [5.46, 9.1, 14.59], [3.64, 7.28, 14.59], [3.64, 7.28, 17.17], [5.46, 9.1, 17.17], [5.46, 9.11, 19.73], [3.66, 7.26, 19.75], [3.6, 7.33, 22.35], [5.49, 9.04, 22.13], [0.6, 9.21, 46.8], [3.17, 7.18, 46.83], [4.33, 9.06, 44.89], [1.94, -0.0, 44.87], [0.69, 9.1, 42.5], [3.14, 7.23, 42.5], [4.35, 9.08, 40.42], [1.92, 10.9, 40.42], [0.7, 9.08, 38.25], [3.13, 7.26, 38.25], [4.35, 9.08, 36.08], [1.92, 10.9, 36.08], [0.7, 9.08, 33.91], [3.13, 7.26, 33.91], [4.35, 9.08, 31.74], [1.92, 10.9, 31.74], [0.69, 9.05, 29.66], [3.15, 7.25, 29.65], [4.42, 9.1, 27.32], [1.92, 10.9, 27.33], [0.79, 9.08, 25.43], [3.14, 7.24, 25.42], [3.02, 1.93, 46.8], [5.6, 10.83, 46.83], [6.76, 1.78, 44.89], [4.37, 3.64, 44.87], [3.12, 1.82, 42.5], [5.57, 10.87, 42.5], [6.77, 1.8, 40.42], [4.35, 3.62, 40.42], [3.13, 1.8, 38.25], [5.56, 10.9, 38.25], [6.77, 1.8, 36.08], [4.35, 3.62, 36.08], [3.13, 1.8, 33.91], [5.56, 10.9, 33.91], [6.77, 1.8, 31.74], [4.35, 3.62, 31.74], [3.13, 1.83, 29.66], [5.56, 10.89, 29.65], [6.67, 1.77, 27.31], [4.27, 3.55, 27.3], [2.97, 1.83, 25.42], [5.57, 10.88, 25.29], [5.45, 5.57, 46.8], [0.74, 3.54, 46.83], [1.9, 5.42, 44.89], [6.79, 7.28, 44.87], [5.54, 5.46, 42.5], [0.71, 3.59, 42.5], [1.92, 5.44, 40.42], [6.77, 7.26, 40.42], [5.56, 5.44, 38.25], [0.7, 3.62, 38.25], [1.92, 5.44, 36.08], [6.77, 7.26, 36.08], [5.56, 5.44, 33.91], [0.7, 3.62, 33.91], [1.92, 5.44, 31.74], [6.77, 7.26, 31.74], [5.55, 5.45, 29.63], [0.69, 3.61, 29.65], [1.9, 5.44, 27.4], [6.83, 7.33, 27.33], [5.5, 5.47, 25.08], [0.69, 3.62, 25.41]], "largest_force_eV_per_A": 0.064}, "notes_on_the_results": {"warnings": ["Spin–orbit coupling may close or invert PbSe's gap, so its edges may be out by a few tenths of an eV.", "The comparison with measurements had no search of the whole zone, and took every spin–orbit shift from r²SCAN, so it doesn't test how the edges of PbSe are found here."]}, "run_times": ["structure search with the learned potential PET-MAD and D3 (150 atoms): 238 s on 16 vCPUs (AMD EPYC).", "r²SCAN+rVV10 potentials and edges of a bulk crystal in our DFT code, 2 runs (2 atoms): 4 to 6 s each on 16 vCPUs (AMD EPYC, Intel Xeon).", "HSE06 band edges of a bulk crystal in our DFT code, 2 runs (2 atoms): 6 s each on 16 vCPUs (AMD EPYC, Intel Xeon).", "r²SCAN+rVV10 relaxation of a slab in our DFT code, 3 runs (66 to 150 atoms): 48 to 547 s each on 16 vCPUs (Intel Xeon).", "r²SCAN+rVV10 single point of a slab in our DFT code, 3 runs (66 to 150 atoms): 36 to 256 s each on 16 vCPUs (AMD EPYC, Intel Xeon).", "HSE06 band edges of SrO, at listed points and over the zone, in our DFT code (2 atoms): 7 s on 16 vCPUs (Intel Xeon).", "HSE06 band edges of PbSe, at listed points and over the zone, in our DFT code (2 atoms): 9 s on 16 vCPUs (Intel Xeon).", "HSE06 band edges of PbSe over the zone, without and with spin–orbit coupling, each started from r²SCAN, in our DFT code (2 atoms): 41 s on 16 vCPUs (Intel Xeon)."]}